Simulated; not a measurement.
{"property": "how strain changes a point defect's energies", "host": "4H-SiC", "formula": "SiC", "defect": "In on a site of Si", "symbol": "In_Si", "method": "Plane-wave PAW DFT, in a supercell of 400 sites with one k-point at Γ, Gaussian smearing of 0.01 eV and no symmetry, at 0 K and without vibrations, dispersion or spin–orbit coupling. Each charge starts from its own lowest site, structure and spin, which a search of many sites, rebonded shapes and random moves had found in r²SCAN and HSE06, without strain. HSE06 relaxed the atoms to 0.005 eV/Å without strain, and to 0.01 at each strain of the series. DD-r²SCAN and r²SCAN each moved the atoms again, without strain. Each method has its own lattice and elastic constants, and its cutoff's middle is 390 eV in HSE06, 450 eV in DD-r²SCAN and 450 eV in r²SCAN. DD-r²SCAN is a dielectric-dependent global hybrid on r²SCAN, whose 15.1% of exact exchange is the inverse of r²SCAN's optical permittivity. G₀W₀ gives only the slope of the host's gap, on r²SCAN's orbitals and lattice and among 6×6×2 k-points. Each relaxed cell was searched for lower electronic states, with an open shell's net spin held. A strained one starts from the unstrained structure and magnetic order, so another form may come lower under strain. Dipoles come from the stress less the perfect supercell's, averaged over the defect's own symmetry. Charged formation energies have Kumagai and Oba's correction, with r²SCAN's static permittivity and its slope in the strain. Their dipoles take the band edge's own slope, in place of the program's estimated offset.", "known_error": "Against measurements, and as a share of their mean size, HSE06 missed the volumes of 12 dopants in Si, Ge, GaAs and diamond by 20% on average, the pressure shifts of 16 levels in Si, Ge, GaAs and InP by 19%, and the traceless dipoles of 6 defects in Si and diamond by 26%, with every clear sign right. Most of those levels' shifts are largely the band's own. No other host was checked, and so no oxide or nitride.", "definitions": "Strain and stress are positive in tension. The conventional cell's a lies along x and its b in the plane of x and y, and tensors are listed as xx, yy, zz, yz, xz and xy. The elastic dipole is minus the formation energy's slope in the strain, with the atoms' chemical potentials fixed. The relaxation volume is that energy's slope in the pressure, where 1 Å³ is 6.24 meV/GPa. It's the crystal's change of volume at a fixed number of sites. An atom's listed neighbours are only its nearest, and may leave out bonds that are over about a tenth longer. A charged defect's values depend on where its electrons go, and have the Fermi level tied to the valence band's top unless they name the conduction band. Where a strain splits either edge, dipoles and slopes take its mean, while the series takes the highest valence state and the lowest conduction one. Under biaxial strain the crystal is a film on the named plane with a free face, and under uniaxial stress a bar along the named direction with free sides, both by linear elasticity. Slopes are for the printed orientation under each equivalent plane or direction. The series takes at each sign the one that lowers the energy most, as if the defect could turn. Each charge is oriented and turned by itself, so the difference of two charges' printed slopes needn't be a level's. The values hold only for the printed form and its copies under the host's symmetry. Any form on an unlike site or along an unlike bond (basal instead of along c, or the reverse) wasn't strained, though it can lie close in energy and have slopes of the other sign.", "notes": [], "host_crystal": {"space_group": "P6_3mc", "a_b_c_Å": {"HSE06": [3.073, 3.073, 10.056], "DD-r²SCAN": [3.069, 3.069, 10.048], "r²SCAN": [3.078, 3.078, 10.077]}, "volume_per_atom_Å3": {"HSE06": 10.28, "DD-r²SCAN": 10.25, "r²SCAN": 10.33}, "bulk_modulus_GPa": {"HSE06": 233, "DD-r²SCAN": 235, "r²SCAN": 227}, "elastic_constants_in_HSE06_GPa": {"C11": 528, "C12": 115, "C13": 58, "C33": 577, "C44": 171, "C66": 207}, "band_gap_eV": {"HSE06": 3.15, "DD-r²SCAN": 3.51, "r²SCAN": 2.61}, "gap_under_pressure_meV_per_GPa": {"HSE06": 2.4, "DD-r²SCAN": 3.0, "r²SCAN": 2.2, "G₀W₀": 4.4}, "dipole_to_add_per_unit_charge_for_the_conduction_band_in_HSE06_eV": [-2.6, -2.6, 6.7, 0.0, 0.0, 0.0]}, "states": [{"charge": 0, "net_spin_μB": 1, "structure_in_HSE06": {"point_group_within_0.04_Å": "m", "in_words": "One In has 4 C at 2.11 to 2.20 Å, and lies on a site of Si, which in the perfect crystal has 4 neighbours at a mean 1.89 Å. The largest moments, in μB, are 0.29 on C.", "nearest_atoms_Å": ["In 0.00 0.00 0.00", "C 1.73 -0.95 -0.74", "C -1.73 -0.95 -0.74", "C 0.00 0.04 2.10", "C 0.00 2.07 -0.75"]}, "Bader_charges_and_volumes_in_HSE06": "In +1.23 e and 13.8 Å³; the perfect host's C -2.87 e and 16.3 Å³; the perfect host's Si +2.87 e and 4.3 Å³", "elastic_dipole_eV": {"HSE06": [17.1, 10.2, 17.3, 1.1, 0.0, 0.0], "DD-r²SCAN": [17.4, 10.4, 17.5, 1.2, 0.0, 0.0], "r²SCAN": [17.2, 9.5, 17.4, 0.5, 0.0, 0.0]}, "relaxation_volume_Å3": {"HSE06": 10.2, "DD-r²SCAN": 10.3, "r²SCAN": 10.4}, "slopes_of_the_formation_energy": {"meV_per_%_of_biaxial_strain": {"(0 0 1)": {"HSE06": -238, "DD-r²SCAN": -246, "r²SCAN": -236}}, "meV_per_%_of_strain_under_uniaxial_stress": {"[1 0 0]": {"HSE06": -136, "DD-r²SCAN": -140, "r²SCAN": -140}, "[1 1 0], [0 1 0]": {"HSE06": -74, "DD-r²SCAN": -77, "r²SCAN": -71}}}}, {"charge": -1, "net_spin_μB": 0, "structure_in_HSE06": {"point_group_within_0.1_Å": "3m", "in_words": "One In has 4 C at 2.12 Å, and lies on a site of Si, which in the perfect crystal has 4 neighbours at a mean 1.89 Å.", "nearest_atoms_Å": ["In 0.00 0.00 0.00", "C -1.73 -1.00 -0.71", "C 1.73 -1.00 -0.71", "C 0.00 1.99 -0.71", "C 0.00 0.00 2.12"]}, "Bader_charges_and_volumes_in_HSE06": "In +1.23 e and 13.7 Å³", "elastic_dipole_eV": {"HSE06": [14.1, 14.1, 18.0, 0.0, 0.0, 0.0], "DD-r²SCAN": [14.3, 14.3, 18.4, 0.0, 0.0, 0.0], "r²SCAN": [13.8, 13.8, 17.9, 0.0, 0.0, 0.0]}, "relaxation_volume_Å3": {"HSE06": 10.6, "DD-r²SCAN": 10.7, "r²SCAN": 10.7}, "relaxation_volume_with_the_Fermi_level_at_the_conduction_band_Å3": {"HSE06": 10.2, "DD-r²SCAN": 10.2, "r²SCAN": 10.4}, "slopes_of_the_formation_energy": {"meV_per_%_of_biaxial_strain": {"(0 0 1)": {"HSE06": -246, "DD-r²SCAN": -253, "r²SCAN": -245}}, "meV_per_%_of_strain_under_uniaxial_stress": {"[1 0 0], [1 1 0], [0 1 0]": {"HSE06": -97, "DD-r²SCAN": -101, "r²SCAN": -98}}}}], "levels": [{"transition": "(0/-1)", "above_the_valence_band_eV": {"HSE06": 0.48, "DD-r²SCAN": 0.63, "r²SCAN": 0.3}, "growth_of_its_distance_from_the_valence_band_meV_per_GPa": {"HSE06": 2, "DD-r²SCAN": 2, "r²SCAN": 2}, "growth_of_its_distance_from_the_conduction_band_meV_per_GPa": {"HSE06": 0, "DD-r²SCAN": 1, "r²SCAN": 0}}], "agreement_of_the_methods": "Each of the defect's volumes and slopes has 3 methods. Of the 8 that aren't close to zero, they agree on every sign, and their range is a median 3% of the largest size.", "series_in_HSE06": {"hydrostatic_pressure": {"volume_change_%": [-1.5, 0.0, 1.5], "pressure_GPa": [3.6, 0.0, -3.38], "band_gap_eV": [3.154, 3.146, 3.137], "charge_0": {"change_in_formation_energy_meV": [226, 0, -220], "mean_distance_from_In_to_its_4_nearest_C_Å": [2.12, 2.131, 2.141]}, "charge_-1": {"change_in_formation_energy_meV": [234, 0, -228], "mean_distance_from_In_to_its_4_nearest_C_Å": [2.11, 2.12, 2.13]}, "(0/-1)_above_the_valence_band_eV": [0.489, 0.481, 0.473]}, "biaxial_strain_on_(0 0 1)": {"strain_%": [-2.0, -1.0, 0.0, 1.0, 2.0], "stress_GPa": [-13.71, -6.58, 0.0, 6.06, 11.62], "volume_change_per_unit_strain": 1.8, "band_gap_eV": [2.986, 3.073, 3.146, 3.145, 3.042], "rise_of_the_valence_top_beyond_its_mean_slope_meV": [14, 3, 0, 62, 158], "charge_0": {"change_in_formation_energy_meV": [471, 237, 0, -240, -484], "mean_distance_from_In_to_its_4_nearest_C_Å": [2.105, 2.117, 2.131, 2.144, 2.158]}, "charge_-1": {"change_in_formation_energy_meV": [487, 245, 0, -305, -637], "mean_distance_from_In_to_its_4_nearest_C_Å": [2.097, 2.108, 2.12, 2.132, 2.145]}, "(0/-1)_above_the_valence_band_eV": [0.497, 0.489, 0.481, 0.416, 0.327]}, "uniaxial_stress_along_[1 0 0]_unless_another_is_named": {"strain_%": [-1.0, 0.0, 1.0], "stress_GPa": [-5.12, 0.0, 4.87], "volume_change_per_unit_strain": 0.71, "band_gap_eV": [3.04, 3.146, 3.068], "rise_of_the_valence_top_beyond_its_mean_slope_meV": [55, 0, 50], "charge_0": {"direction": ["[1 1 0]", null, "[1 0 0]"], "change_in_formation_energy_meV": [56, 0, -136], "mean_distance_from_In_to_its_4_nearest_C_Å": [2.124, 2.131, 2.135]}, "charge_-1": {"change_in_formation_energy_meV": [42, 0, -147], "mean_distance_from_In_to_its_4_nearest_C_Å": [2.116, 2.12, 2.125]}, "(0/-1)_above_the_valence_band_eV": [0.467, 0.481, 0.47]}}, "run_times": ["HSE06 relaxation and search for lower states of the perfect supercell, in the DFT code (400 atoms): 36 s on one H200.", "HSE06 relaxation and search for lower states, in the DFT code (400 atoms): 37 s on one H100.", "HSE06 relaxations and searches for lower states under strain of the perfect supercell, in the DFT code, 3 runs (400 atoms): 63 to 113 s each on one H200.", "HSE06 relaxations and searches for lower states under strain of the perfect supercell, in the DFT code (400 atoms): 61 s on one H100.", "HSE06 relaxations and searches for lower states under strain, in the DFT code, 2 runs (400 atoms): 208 to 217 s each on one H200.", "HSE06 relaxation and search for lower states, in the DFT code (400 atoms): 31 s on one H200.", "DD-r²SCAN relaxation and search for lower states of the perfect supercell, in the DFT code (400 atoms): 45 s on one H100.", "DD-r²SCAN relaxation and search for lower states, in the DFT code, 2 runs (400 atoms): 43 to 59 s each on one H200.", "r²SCAN relaxation and search for lower states of the perfect supercell, in the DFT code (400 atoms): 122 s on 16 vCPUs (AMD EPYC).", "r²SCAN relaxation and search for lower states, in the DFT code, 2 runs (400 atoms): 138 to 215 s each on 16 vCPUs (AMD EPYC)."]}